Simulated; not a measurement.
{"formula": "Ti3Rh4Zn", "space_group": "R-3m", "property": "plasma frequency and Fermi velocity", "method": {"name": "r²SCAN", "program": "The DFT code and BoltzTraP2 26.3.1", "known_error": "In our tests on 28 metals, its plasma frequencies missed the measured ones by 13% in the median and were mostly too high, most of all in the magnets Fe and FeSn, at 1.7 and 2.6 times the measured."}, "notes": ["BoltzTraP2 interpolated the bands from 3818 irreducible k-points. The sums over the Fermi surface are at 300 K, without spin–orbit coupling. The plasma frequency is Drude's, unscreened. All electrons are taken to have one mean free path λ, which isn't calculated. Correlations that make electrons heavier are left out."], "structure": {"cell": {"a": 4.327, "c": 21.258}, "sites": [["Ti", "3a", 0, 0, 0], ["Ti", "6c", 0, 0, 0.2451], ["Rh", "6c", 0, 0, 0.1216], ["Rh", "6c", 0, 0, 0.3719], ["Zn", "3b", 0, 0, 0.5]], "relaxed_in": "r²SCAN", "starting_structure": "a guess, made by putting other elements into a known structure and scaling its cell"}, "values": {"plasma_frequency_eV": 3.46, "rms_fermi_velocity_1e5_m_per_s": 2.38, "resistivity_times_mean_free_path_1e-16_ohm_m2": 10.7, "lowest_plasma_frequency_eV": 3.27, "highest_plasma_frequency_eV": 3.55, "resistivity_times_mean_free_path_along_best_axis_1e-16_ohm_m2": 10.4, "resistivity_times_mean_free_path_along_worst_axis_1e-16_ohm_m2": 11.3}, "ground_state": {"method": "r²SCAN", "program": "dft", "energy_above_hull_meV_per_atom": 27, "magnetic_order": "none"}, "notes_on_the_results": {"notes": ["The plasma frequency is 3.55 eV in the ab plane and 3.27 along c, with a root mean square of 3.46. On their own k-mesh, these sums have 1.16 states per eV and atom at the Fermi level.", "The resistivity times λ is 10.4 × 10⁻¹⁶ Ω m² in the ab plane and 11.3 along c, with a harmonic mean of 10.7."]}, "run_times": {"this_property": ["r²SCAN single point with band energies (8 atoms, 500 k-points, bands at 88 k-points): 15 s on 4 vCPUs (Intel Xeon).", "r²SCAN single point with band energies, 10 runs (8 atoms, 500 k-points): from 6 s (bands at 213 k-points) to 23 s (bands at 1,272 k-points) on 16 vCPUs, summing to 2.1 min.", "BoltzTraP2, band interpolation and Boltzmann transport, 4 runs (8 atoms, 6 bands): from 4 s (88 irreducible k-points) to 11 s (1,248 irreducible k-points) on 4 vCPUs (AMD EPYC), summing to 24 s.", "BoltzTraP2, band interpolation and Boltzmann transport (8 atoms, 6 bands, 3,818 irreducible k-points): 71 s on 32 vCPUs (AMD EPYC).", "Together these used 74 vCPU-minutes."]}}